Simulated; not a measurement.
{"formula": "CdBi2", "space_group": "I4_122", "property": "Bader charges", "method": {"name": "r²SCAN+rVV10, with Bader's analysis of the density", "program": "our DFT code", "known_error": "In our tests on over 100 crystals, our DFT code's and VASP's mean charges of an element differed by 0.01 e in the median, and by about 0.3 e at most, in perchlorates, where our DFT code's match a calculation with all the electrons."}, "notes": ["A Bader charge is not an oxidation state: in a salt it's usually smaller, and in an alloy it also counts how the atoms share the space.", "Our own script averages the atoms' charges, and gives any maximum of the density on a bond between two like atoms of a non-metal or metalloid to those atoms.", "Electrons between the atoms, as in an electride, count as an atom's unless the density has a maximum there.", "The values leave out spin–orbit coupling."], "caution": "The crystal's structure or ground state is in some doubt; see the notes after the results.", "values": {"mean_charges_e": {"Cd": 0.3, "Bi": -0.15}, "mean_basin_volumes_Å3": {"Cd": 26.9, "Bi": 37.5}}, "structure": {"cell": {"a": 8.838, "c": 5.218}, "sites": [["Cd", "4a", 0, 0, 0], ["Bi", "8f", 0.468, 0.25, 0.125]], "relaxed_in": "r²SCAN+rVV10", "starting_structure": "a guess, made by putting other elements into another crystal's structure, and relaxing or resizing it with learned potentials"}, "ground_state": {"method": "r²SCAN+rVV10", "program": "our DFT code", "energy_above_hull_meV_per_atom": 67, "magnetic_order": "none"}, "notes_on_the_results": {"notes": ["The remaining notes are on the crystal's structure and ground state.", "Learned potentials relaxed some other structures of this formula and put them higher, and DFT didn't calculate them, so one may still be lower."]}, "run_times": {"this_property": ["Our DFT code, r²SCAN+rVV10 single point with Bader charges (6 atoms, 500 k-points): 29 s on 4 vCPUs (AMD EPYC)."]}}